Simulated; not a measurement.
{"property": "local vibrational modes of a defect", "host": "4H-SiC", "formula": "SiC", "defect": "an interstitial O paired with an interstitial O", "symbol": "O_i–O_i", "charge": "-2", "space_group_of_the_host": "P6_3mc", "series": ["Local modes of an interstitial O paired with another defect, in 4H-SiC", "Local modes of O_i–O_i in 4H-SiC, by charge", "Local modes of O_i–O_i(-2) across hosts"], "method": "Every value is calculated by DFT, and not measured, in the plane-wave PAW program VASP 6.6.1, and is in the meta-GGA r²SCAN unless it's under another method's name. The cell has 96 sites, on the lattice of r²SCAN in our DFT code, with one mean-value k-point, a cutoff of 500 eV and the PAW files C_GW_new, O_GW_new and Si. Its charge has a uniform background, and its forces no correction for that. Each run began with a rough one in PBEsol, from neutral atoms, whose mismatch in charge can set off a BRMIX warning there. The form and spin that it starts from were the lowest at this charge in HSE06, in a search of many sites, shapes and spins in our DFT code, on an earlier build, in which this charge is stable for some Fermi levels. That leaves out states whose carrier spreads into the host's bands. Such a search misses a lower form in about 4% of cases. r²SCAN relaxed that start, and moved each light atom (O#1 and O#2) by ±0.02 Å along three axes. The other force constants began as the perfect supercell's in r²SCAN, with guessed springs for new bonds. Those that a local mode needs were then calculated, by further moves along it, until at least 95% of it lay along calculated moves. That analysis is by our own code. To compare methods, the screened hybrid HSE06 and the GGAs PBEsol and RPBE were each set to relax the defect in that cell, and to move it there along the highest of those modes, up to three (only the highest of a degenerate set), allowing for a small change in their shape. All keep that one lattice. Each method's own would change its values. There is no dispersion term, spin–orbit coupling, temperature or zero-point expansion of the lattice.", "lab_check": "For modes of heavier atoms, r²SCAN passed a check against 45 measured lines in semiconductors, with none in an oxide. It found no mode for one. Its harmonic values of the rest were 2.0% off on average and 9% at worst, and its changes between defects in one host were 8% off, with the right sign in 269 of the 270 that were over 3%. HSE06 was about 2% off, and PBEsol and RPBE 3 to 4% too low. Over both H and heavier atoms, 45 isotope shifts were 4.6% off. Most of the measured lines were read in abstracts, reviews and tables, and no mode in a gap of the host's bands was among them.", "known_error": "In 95 defects in oxides, nitrides and other crystals with wide gaps, a cell of about twice this size changed local modes by 0.5% on average and 2.6% at most, but for one that relaxed otherwise. A 2×2×2 k-mesh changed those of about 120 defects by 0.2% on average and 3% at most. Harder PAW files at 950 eV changed 115 defects' modes by 0.5% on average and 7% at most. Moving every atom changed three defects' by at most 0.2%. A mode near a band's edge can count as local in one cell and not in another, and one can be missed if it's weakly localised, above all in a gap, or if it lies mostly on a displaced neighbour. Under 1,000 cm⁻¹ HSE06's values, which come from its forces, are now and then rough. ", "definitions": "A local mode here lies outside the perfect crystal's phonon bands (over 1% above their top, or in a gap and 2.5% clear of them), and has at least 30% of its kinetic energy on the light atoms and their neighbours. The defect's other atoms may have modes of their own, which are given apart, and only where they were calculated and lie over 2% above the bands. The point group is that of the atoms within about 3 Å of the defect, to 0.05 Å. Modes that it makes degenerate are given as one, at their mean, since the cell's shape and its k-points can split them, and can lower the point group too. Wavenumbers are harmonic unless they're called anharmonic, and are for each element's commonest isotope. Whether a mode shows in infrared absorption or Raman scattering isn't calculated. A light atom's force constants and own wavenumbers are with every other atom held, along its three principal axes, and aren't lines of a spectrum. Its quartiles are those of the wavenumbers among which its kinetic energy along that axis is shared once all atoms move. Inside the host's bands these are rough, since they rest mostly on the perfect crystal's force constants, and are no sharp lines. A small v is a vacancy.", "structure_in_r²SCAN": {"shape": "One O lies between the sites, with 1 C at 1.43 Å and 2 Si at 1.63 to 2.11 Å. One O lies between the sites, with 4 Si at 1.77 to 1.89 Å and 1 O at 2.30 Å. Those two atoms are 2.30 Å apart. Of the host's other atoms, these have drawn apart: Si–C from 1.89 to 2.74 Å.", "point_group": "Cs", "atoms_Å": {"O#1": "0.000 0.000 0.000", "O#2": "-0.989 -0.564 -1.995", "C#3": "0.902 0.529 -0.983", "Si#4": "-1.395 -0.791 -0.287", "Si#5": "0.393 0.242 -2.789", "Si#6": "-1.075 -2.283 -2.759", "Si#7": "-2.524 0.227 -2.751", "Si#8": "0.366 0.229 2.061"}, "largest_force_left_eV/Å": 0.008}, "electrons_in_r²SCAN": {"net_spin_μB": 0, "least_gap_within_one_spin_at_the_k_point_eV": 2.97, "energies_of_other_net_spins_above_it_unrelaxed_eV": {"2 μB": 2.99}}, "top_of_the_host's_phonon_bands_in_r²SCAN": "956 cm⁻¹, from the force constants of a perfect cell of 160 sites. Those lack the long-range field of the longest longitudinal optical waves, which may lie higher, or in a gap. Without that field a gap among the optical bands can also close, and a mode in it then isn't listed.", "local_modes": [{"r²SCAN_wavenumber_cm⁻¹": 1156, "degeneracy": 1, "lies": "21% above the host's phonon bands", "motion": "O#1 moves to and fro between C#3 and Si#4, lengthening one distance as it shortens the other: an asymmetric stretch.", "shares_of_its_kinetic_energy": {"O#1": 0.65, "C#3": 0.24, "Si#4": 0.06}, "moves_for_a_longest_of_1": {"O#1": "-0.84 -0.48 0.27", "O#2": "-0.04 -0.02 0.06", "C#3": "0.49 0.28 -0.43", "Si#4": "0.20 0.11 0.05"}, "changes_of_bonds_with_those_moves": {"O#1–C#3": 1.59, "O#1–Si#4": -1.14}, "direction_of_O#1's_move": "74° from the c axis", "isotopes_in_r²SCAN": [{"change": "¹⁸O in place of ¹⁶O at O#1 and O#2", "wavenumber_cm⁻¹": 1114, "shift_cm⁻¹": -41.9}, {"change": "¹³C in place of ¹²C at C#3", "wavenumber_cm⁻¹": 1145, "shift_cm⁻¹": -10.4}], "by_method_cm⁻¹": {"r²SCAN": 1156, "HSE06": 1201, "PBEsol": 1135, "RPBE": 1117}, "methods'_range_as_%_of_their_mean": 7.3}], "modes_above_the_bands_on_the_defect's_other_atoms": [{"r²SCAN_wavenumber_cm⁻¹": 985, "atom_with_the_largest_share": "C (29%), 2.3 Å from the nearest light atom, with Si at 1.80 Å, Si at 1.83 Å, Si at 1.88 Å and Si at 1.93 Å"}], "light_atoms_in_r²SCAN": [{"atom": "O#1", "neighbours_Å": {"C#3": 1.435, "Si#4": 1.63, "Si#8": 2.105}, "principal_axes": [{"axis": "-0.85 -0.49 0.19", "force_constant_eV/Å²": 56.4, "own_wavenumber_cm⁻¹": 979, "quartiles_cm⁻¹": [560, 1160, 1160]}, {"axis": "0.16 0.09 0.98", "force_constant_eV/Å²": 25.0, "own_wavenumber_cm⁻¹": 652, "quartiles_cm⁻¹": [490, 600, 820]}, {"axis": "-0.50 0.87 0.00", "force_constant_eV/Å²": 3.07, "own_wavenumber_cm⁻¹": 229, "quartiles_cm⁻¹": [170, 170, 170]}]}, {"atom": "O#2", "neighbours_Å": {"Si#4": 1.771, "Si#5": 1.785, "Si#6": 1.883, "Si#7": 1.885}, "principal_axes": [{"axis": "-0.42 -0.27 0.87", "force_constant_eV/Å²": 30.7, "own_wavenumber_cm⁻¹": 722, "quartiles_cm⁻¹": [610, 640, 960]}, {"axis": "-0.73 -0.46 -0.50", "force_constant_eV/Å²": 19.2, "own_wavenumber_cm⁻¹": 572, "quartiles_cm⁻¹": [410, 540, 610]}, {"axis": "-0.53 0.85 0.00", "force_constant_eV/Å²": 15.1, "own_wavenumber_cm⁻¹": 507, "quartiles_cm⁻¹": [330, 420, 500]}]}], "bonds_by_method_Å": {"O#1–C#3": {"r²SCAN": 1.435, "HSE06": 1.42, "PBEsol": 1.429, "RPBE": 1.443}, "mean from O#2 to Si#4 and Si#5": {"r²SCAN": 1.778, "HSE06": 1.777, "PBEsol": 1.786, "RPBE": 1.791}}, "host_crystal": {"primitive_cell_Å": ["3.0779 0.0000 0.0000", "-1.5390 2.6655 0.0000", "0.0000 0.0000 10.0772"], "supercell_matrices": {"96 sites": [[4, 2, 0], [-2, 2, 0], [1, 2, 1]]}}, "run_times": ["r²SCAN relaxation, force constants and local modes, in VASP, in the small cell (98 atoms): 4,361 s on 16 vCPUs (Intel Xeon).", "HSE06 relaxation and displacements, in VASP, in the small cell (98 atoms): 1,226 s on 32 vCPUs (AMD EPYC).", "PBEsol relaxation and displacements, in VASP, in the small cell (98 atoms): 305 s on 16 vCPUs (Intel Xeon).", "RPBE relaxation and displacements, in VASP, in the small cell (98 atoms): 560 s on 16 vCPUs (AMD EPYC).", "r²SCAN single point at another spin, in VASP, in the small cell (98 atoms): 130 s on 16 vCPUs (Intel Xeon)."]}